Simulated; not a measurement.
{"formula": "GdO(IO3)", "space_group": "Pca2_1", "property": "band gap", "method": {"name": "HSE06, without phonons or spin–orbit coupling, but for the values that name the coupling", "program": "dft", "known_error": "In our tests on 150 semiconductors to which it gave 1 to 4 eV, HSE06 missed the measured gap by 0.3 eV on average, and was up to about 1 eV too narrow in ionic ones."}, "notes": ["That is with the moments along c, and is only an estimate, since a magnet's band edges may be other states in the two methods.", "Coordinates of k are in the reciprocal axes of the conventional cell.", "The remaining notes are on the crystal's structure and ground state.", "r²SCAN+rVV10 can choose the wrong magnetic order, or give one to a crystal that really has none."], "values": {"band_gap_eV": 3.93, "gap_type": "indirect", "valence_top_at": "zone-boundary point k = (0.5, 0.5, 0)", "conduction_bottom_at": "Γ", "least_direct_gap_eV": 4.12, "least_direct_gap_at": "Γ", "band_gap_with_spin_orbit_eV": 3.86}, "structure": {"cell": {"a": 5.605, "b": 10.886, "c": 5.583}, "sites": [["Gd", "4a", 0.01, 0.1035, 0], ["I", "4a", 0.0042, 0.3625, 0.4934], ["O", "4a", 0.1357, 0.2202, 0.382], ["O", "4a", 0.1442, 0.7183, 0.2445], ["O", "4a", 0.244, 0.9907, 0.7498], ["O", "4a", 0.2524, 0.4365, 0.1579]], "relaxed_in": "r²SCAN+rVV10", "starting_structure": "a guess, made by putting other elements into another crystal's structure, and relaxing or resizing it with learned potentials"}, "ground_state": {"method": "r²SCAN+rVV10", "program": "dft", "energy_above_hull_meV_per_atom": 0, "band_gap_eV": 2.99, "band_gap_with_spin_orbit_eV": 2.92, "magnetic_order": "antiferromagnetic"}, "notes_on_the_results": {"notes": ["The gap with spin–orbit coupling is HSE06's, less the 0.07 eV that the coupling takes from the gap in r²SCAN+rVV10 on this structure."]}, "run_times": {"this_property": ["HSE06 single point with band energies (24 atoms, 24 k-points, bands at 3 k-points, spin-polarised): 90 s on 16 vCPUs (Intel Xeon)."]}}